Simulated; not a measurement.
{"film": "amorphous In–Zn oxide (In:Zn = 1:1)", "defect": "one H in an oxygen vacancy", "series": "Single H atoms in oxygen vacancies in amorphous In–Zn oxide (In:Zn = 1:1), from site to site", "method": "Plane-wave PAW DFT in our DFT code, at the one k-point (¼, ¼, ¼) and at the film's own fixed lattice. r²SCAN found the structures, with the middle of a smooth cutoff at 330 eV in the searches and then at 540 eV. HSE06, DD-PBE0 and HISS are single points at those structures, at 510 eV. DD-PBE0 has 1/ε∞ = 0.248 of exact exchange, by the film's calculated ε∞, and HISS is a double range-separated hybrid. An even number of electrons was relaxed without spin, and then tested for a lower magnetic state in r²SCAN, but in the hybrids only at saddles with a narrow gap. \"HSE06, relaxed\" is no single point, but has each structure converged again in HSE06. At each charge DFT relaxed starting structures about the site, and for a full shell that stayed there a learned potential proposed more. The lowest form at the site was taken, which needn't be the lowest in the cell. Where hops were searched, it then settled, step by step, into any lower minimum that it reaches with its electrons kept, either over less than 0.2 eV or, if that minimum is no hop away, by a way no higher than its lowest hop. Values are for the settled form unless they say otherwise. Only forms with the H on metal were searched, and a hydroxyl beside trapped electrons may lie lower. Further electrons count as the defect's if a metal within 4.2 Å of the H has a good share of them, so their trap may be a new bond beside it. Some starts at −1 moved metals or an O by 1 to 3 Å to make room for one, and how fast such a form arises is unknown. The learned potential followed up only the first round of those starts, and only where that gave a new or lower form. A hop moves an O or H by over 1.5 Å to another site, or changes what an H is bonded to. It keeps any trapped electrons at every minimum and saddle on its way, and in r²SCAN has a barrier back of at least 0.15 eV. Its barrier is r²SCAN's highest saddle over the start, with no zero-point energy or correction for images. Where it has several, those within 0.1 eV of that one were tested too, and some lower ones, as where its prefactor is large. Its rate adds the waiting time over any of them that lengthens the wait by a quarter or more in some method. An untested one may still be the slowest. A rate is along that one way, and counts no time in any minimum but the start. A hop's end may fall further. A single hop may be undone, so these aren't the activation energies of diffusion. Climbing-image nudged elastic bands (NEBs) ran towards the likeliest neighbouring minima. A saddle was sought at each hump, and any that converged was relaxed down both sides, until saddles, or NEBs with no hump, joined the two ends, or a few rounds had run. The lowest hops found are given, with each sort of end in turn. Rates are from harmonic transition-state theory with quantum modes and no thermal expansion, times Skodje and Truhlar's tunnelling factor for a parabolic barrier. A prefactor is one saddle's rate divided by exp(−barrier/kT), so it includes the zero-point energy, which the barrier leaves out. Every method's rate has r²SCAN's prefactor, in which any other mode within 15 cm⁻¹ of zero counts as 15. The modes are the whole cell's, at the lower cutoff. Structures and charges are r²SCAN's. In, Ga and Zn count as bonded to O within 2.65, 2.35 and 2.5 Å, and to H within 2.45, 2.2 and 2.25. A bond to O is broken or made if it passes that by 0.15 Å on both sides. Coordinates are in Å from the O, the vacant site, the H or the middle of two H.", "film's_making": "The film is modelled by 7 cubic, periodic and stoichiometric cells of 162 atoms, with no surface and no hydrogen of their own. A learned potential cooled each from a melt, at 10 K/ps from 1,900 to 700 K, at no pressure. 5 more of this film's cells were dropped for beginning to crystallise. r²SCAN relaxed the cells to zero pressure, though a cube keeps a shear stress of about 1 GPa, and aged them: it put a vacancy (neutral, and +2) or a proton at each O, or a hydride beside each metal atom, relaxed, undid that and relaxed again, and kept any form that was over 0.04 eV lower with no O–O or metal–metal bond. A wider search can still find lower ones. A sputtered or ALD film isn't made so, and its structure may differ.", "known_errors": "At 34 sites r²SCAN's search was repeated with twice the effort and another seed. Of their 50 lowest barriers, 37 stayed within 0.05 eV. The rest moved by a median of 24%, and three several-fold, mostly as the defect began in another form. At the full cutoff and with opposite finite differences, 12 hops' r²SCAN prefactors moved by 0.08 of a decade (root mean square; 20%), but the harmonic approximation itself wasn't tested. Converged again in cells eight times as large, in r²SCAN at the lower cutoff, 61 barriers moved by 0.10 eV (root mean square; 12% of their mean), and most where the defect rearranges the film widely. Nine more had saddles whose filled level lay over r²SCAN's conduction edge or within 0.3 eV of it, and at least four of those ionised. Even with their electrons kept at the defect, the nine fell by 25% on average (17% in HSE06 at those structures), and two by over 75%. At the same structures, 31 r²SCAN barriers differed in VASP by 0.05 eV (root mean square; 6%). Against the RPA at the same structures, 36 barriers of defects with H were on average 12% lower in r²SCAN, and 7 to 8% in HSE06 and DD-PBE0, while HISS's scattered by 12%. For 24 of bare vacancies, the root mean square difference was 5% in HSE06 and DD-PBE0, 10% in r²SCAN and 14% in HISS.", "lab_check": "We found no measured barrier or rate that is known to be this defect's, so these values are unchecked. Models of films' anneals and transistors' drift that were built on like calculations have missed their tests against measurements.", "cell": {"atoms": "In36 Zn36 O90", "side_Å": 12.68, "film's_density_g/cm³": 6.32}, "site": "cell 3, site 139 (In3Zn), an O that was chosen at random, apart from its cell's others", "charges": [{"charge": "+1", "start": {"vacant_O_site_in_the_perfect_film": {"its_metals_(and_how_many_O_each_has)": "Zn at 1.97 Å (4 O), In at 2.17 Å (6 O), In at 2.17 Å (6 O), In at 2.22 Å (5 O)", "Bader_charge_e": -1.3, "electron's_potential_energy_over_the_mean_at_O_eV": 0.01}, "hydrogen_is": "H on metal", "hydrogen": [{"nearest_O_Å": 2.665, "its_metals": "Zn at 1.73 Å (3 O), In at 2.14 Å (5 O), In at 2.23 Å (5 O)", "Bader_charge_e": -0.5}]}, "search": "36 relaxations at neighbouring places, 22 NEBs and 33 saddles", "ionising": "It can give electrons to the conduction band, as it becomes a hydroxyl. In r²SCAN the lowest such way found has its top 1.45 eV over the start. That is only an upper bound, and has no rate, since the band lies well over its true edge at this k-point. That way is lower than any hop that was found at this charge, so in r²SCAN it would probably ionise first.", "hops": [{"hop": "from H on metal to a hydroxyl", "saddles_on_the_way": 1, "H_moves_Å": [3.37], "film's_change": {"furthest_move": "O by 0.42 Å", "bonds_broken": "1 Zn–O"}, "saddle": {"its_unstable_mode_moves_most": "H", "hydrogen": [{"nearest_O_Å": 1.553, "its_metals": "Zn at 1.65 Å (3 O), In at 2.17 Å (5 O), In at 2.28 Å (5 O)", "Bader_charge_e": -0.11}], "atoms_within_3.5_Å_of_the_moving_H_xyz": "H 0.00 0.00 0.00; O -0.23 1.51 0.25; Zn -1.12 -1.09 0.52; In 0.15 -0.90 -1.97; In 1.78 1.39 -0.33; O -1.93 -0.32 -1.41; O -0.87 -0.27 2.29; In -1.32 1.73 -1.56; O 2.37 0.14 1.26; O 0.60 1.30 -2.35; O 2.27 -0.52 -1.50; Zn 0.99 0.01 2.67; Zn -1.99 1.30 1.96", "imaginary_wavenumber_cm⁻¹": 1196}, "end": {"hydrogen_is": "a hydroxyl", "hydrogen": [{"nearest_O_Å": 0.979, "next_O_Å": 1.81, "between_those_O_Å": 2.78, "nearest_O's_metals": "In at 2.13 Å (5 O), In at 2.19 Å (5 O)", "Bader_charge_e": 0.58}], "trapped_electrons": {"of_the_highest_filled_level": "Zn with 3 O has 16% (and gains 0.43 e), In with 5 O has 11% (and gains 0.42 e), In with 5 O has 5% (and gains 0.18 e)", "closest_of_those_metals": "Zn–In at 2.72 Å, against 3.00 in the perfect film"}}, "end_over_the_start_eV": {"r²SCAN": -0.34, "HSE06": -0.43, "DD-PBE0": -0.41, "HISS": -0.28}, "barrier_eV": {"r²SCAN": 1.52, "HSE06": 1.63, "DD-PBE0": 1.65, "HISS": 1.89, "HSE06, relaxed": 1.63}, "barrier's_range_across_methods": {"eV": 0.36, "percent_of_their_mean": 22}, "zero-point_change_eV": -0.02, "rates": {"100 °C": {"prefactor_THz": 17.0, "log10_of_the_rate_per_second": {"r²SCAN": -7.3, "HSE06": -8.8, "DD-PBE0": -9.0, "HISS": -12.2, "HSE06, relaxed": -8.7}, "range_in_decades": 4.9, "H's_rate_over_D's": 2.5}, "250 °C": {"prefactor_THz": 9.0, "log10_of_the_rate_per_second": {"r²SCAN": -1.7, "HSE06": -2.8, "DD-PBE0": -2.9, "HISS": -5.2, "HSE06, relaxed": -2.7}, "range_in_decades": 3.5, "H's_rate_over_D's": 1.7}, "400 °C": {"prefactor_THz": 7.3, "log10_of_the_rate_per_second": {"r²SCAN": 1.5, "HSE06": 0.6, "DD-PBE0": 0.5, "HISS": -1.3, "HSE06, relaxed": 0.7}, "range_in_decades": 2.7, "H's_rate_over_D's": 1.6}}, "notes": ["At the end, in r²SCAN, the highest filled level lies over the conduction edge or within 0.3 eV of it, so in a larger cell the band may take its electrons.", "At the end, relaxing in HSE06 led to another structure, with a move of 1.1 Å, so that has no value."]}, {"hop": "from H on metal to a hydroxyl", "saddles_on_the_way": 1, "H_moves_Å": [1.12], "film's_change": {"furthest_move": "O by 2.36 Å", "move_over_0.5_Å": "4 O, 1 Zn and 1 In", "bonds_broken": "2 In–O and 1 Zn–O", "bonds_made": "2 In–O and 1 Zn–O"}, "saddle": {"its_unstable_mode_moves_most": "H", "hydrogen": [{"nearest_O_Å": 1.35, "next_O_Å": 2.85, "between_those_O_Å": 2.73, "nearest_O's_metals": "In at 2.05 Å (4 O), In at 2.18 Å (5 O), In at 2.30 Å (5 O)", "its_metals": "Zn at 1.86 Å (3 O), In at 2.18 Å (5 O)", "Bader_charge_e": 0.0}], "atoms_within_3.5_Å_of_the_moving_H_xyz": "H 0.00 0.00 0.00; O 1.01 0.52 -0.74; Zn -1.72 0.06 0.71; In -0.74 0.33 -2.02; In 2.59 -0.58 0.00; In -0.28 -2.69 -0.51; In 0.82 2.68 0.03; O 1.59 1.66 1.68; O -0.27 -1.68 -2.40; O -2.59 0.91 -1.16; O -1.61 1.04 2.39; O 1.92 -2.55 -0.33; Zn 0.19 1.32 2.96; O -0.16 2.45 -2.15; O -1.15 3.13 0.46; O -0.21 -3.03 1.55", "imaginary_wavenumber_cm⁻¹": 1361}, "end": {"hydrogen_is": "a hydroxyl", "hydrogen": [{"nearest_O_Å": 0.971, "next_O_Å": 2.21, "between_those_O_Å": 2.92, "nearest_O's_metals": "In at 2.15 Å (5 O), In at 2.37 Å (4 O), In at 2.38 Å (6 O)", "Bader_charge_e": 0.59}], "trapped_electrons": {"of_the_highest_filled_level": "In with 4 O has 16% (and gains 0.48 e), In with 4 O has 12% (and gains 0.41 e)", "closest_of_those_metals": "In–In at 2.96 Å, against 3.51 in the perfect film"}}, "end_over_the_start_eV": {"r²SCAN": -0.45, "HSE06": -0.5, "DD-PBE0": -0.48, "HISS": -0.25}, "barrier_eV": {"r²SCAN": 1.74, "HSE06": 1.82, "DD-PBE0": 1.84, "HISS": 2.11, "HSE06, relaxed": 1.81}, "barrier's_range_across_methods": {"eV": 0.36, "percent_of_their_mean": 20}, "zero-point_change_eV": -0.08, "rates": {"100 °C": {"prefactor_THz": 4600.0, "log10_of_the_rate_per_second": {"r²SCAN": -7.9, "HSE06": -8.9, "DD-PBE0": -9.2, "HISS": -12.8, "HSE06, relaxed": -8.7}, "range_in_decades": 4.9, "H's_rate_over_D's": 4.4}, "250 °C": {"prefactor_THz": 1300.0, "log10_of_the_rate_per_second": {"r²SCAN": -1.7, "HSE06": -2.4, "DD-PBE0": -2.6, "HISS": -5.2, "HSE06, relaxed": -2.3}, "range_in_decades": 3.5, "H's_rate_over_D's": 2.2}, "400 °C": {"prefactor_THz": 870.0, "log10_of_the_rate_per_second": {"r²SCAN": 1.9, "HSE06": 1.3, "DD-PBE0": 1.2, "HISS": -0.8, "HSE06, relaxed": 1.4}, "range_in_decades": 2.7, "H's_rate_over_D's": 1.8}}, "notes": ["At the end, relaxing in HSE06 led to another structure, with a move of 1.1 Å, so that has no value."]}, {"hop": "from H on metal to a hydroxyl", "saddles_on_the_way": 1, "H_moves_Å": [3.35], "film's_change": {"furthest_move": "O by 0.61 Å", "move_over_0.5_Å": "1 O", "bonds_broken": "1 Zn–O"}, "saddle": {"its_unstable_mode_moves_most": "H", "hydrogen": [{"nearest_O_Å": 1.461, "its_metals": "Zn at 1.60 Å (2 O), In at 1.97 Å (5 O)", "Bader_charge_e": -0.09}], "atoms_within_3.5_Å_of_the_moving_H_xyz": "H 0.00 0.00 0.00; O -0.70 0.86 -0.95; Zn 0.28 -0.14 1.57; In 1.40 0.27 -1.37; O -1.17 -1.30 2.14; Zn -1.82 -2.18 0.55; In -2.56 0.02 -1.57; O 1.66 -1.79 -1.76; In -0.17 2.92 -0.83; O 0.78 2.83 1.02; O 0.39 0.90 3.11; O -1.28 -1.37 -2.71; In 1.62 -2.88 0.05; O -0.50 -3.31 -0.31; O -3.26 -0.89 0.20; O 1.76 2.45 -1.60", "imaginary_wavenumber_cm⁻¹": 1142}, "end": {"hydrogen_is": "a hydroxyl", "hydrogen": [{"nearest_O_Å": 0.982, "next_O_Å": 1.97, "between_those_O_Å": 2.91, "nearest_O's_metals": "In at 2.18 Å (5 O), In at 2.19 Å (6 O)", "Bader_charge_e": 0.58}], "trapped_electrons": {"of_the_highest_filled_level": "Zn with 2 O has 17% (and gains 0.58 e), In with 4 O has 13% (and gains 0.53 e)", "closest_of_those_metals": "Zn–In at 2.62 Å, against 3.00 in the perfect film"}}, "end_over_the_start_eV": {"r²SCAN": 0.41, "HSE06": 0.34, "DD-PBE0": 0.34, "HISS": 0.48}, "barrier_eV": {"r²SCAN": 1.85, "HSE06": 1.94, "DD-PBE0": 1.95, "HISS": 2.1, "HSE06, relaxed": 1.94}, "barrier's_range_across_methods": {"eV": 0.25, "percent_of_their_mean": 13}, "zero-point_change_eV": -0.02, "rates": {"100 °C": {"prefactor_THz": 82.0, "log10_of_the_rate_per_second": {"r²SCAN": -11.1, "HSE06": -12.3, "DD-PBE0": -12.4, "HISS": -14.4, "HSE06, relaxed": -12.3}, "range_in_decades": 3.3, "H's_rate_over_D's": 2.4}, "250 °C": {"prefactor_THz": 50.0, "log10_of_the_rate_per_second": {"r²SCAN": -4.1, "HSE06": -5.0, "DD-PBE0": -5.1, "HISS": -6.5, "HSE06, relaxed": -5.0}, "range_in_decades": 2.4, "H's_rate_over_D's": 1.7}, "400 °C": {"prefactor_THz": 42.0, "log10_of_the_rate_per_second": {"r²SCAN": -0.2, "HSE06": -0.9, "DD-PBE0": -1.0, "HISS": -2.1, "HSE06, relaxed": -0.9}, "range_in_decades": 1.8, "H's_rate_over_D's": 1.5}}, "notes": ["At the end, relaxing in HSE06 led to another structure, with a move of 1.1 Å, so that has no value."]}]}], "note_on_the_runs": "A run of rough relaxations has up to four, with the time of all and the steps of the longest.", "run_times": ["rough r²SCAN relaxations of a search, in our DFT code, 9 runs (162 atoms): 347 to 560 s each on 8 vCPUs (AMD EPYC, Intel Xeon).", "rough r²SCAN bands, with their saddles and descents, in our DFT code, 22 runs (162 atoms): 124 to 1,907 s each on 8 vCPUs (AMD EPYC, Intel Xeon).", "r²SCAN saddle search and single point, in our DFT code, 4 runs (162 atoms): 278 to 377 s each on 8 vCPUs (AMD EPYC).", "single points in HSE06, DD-PBE0, HISS, with the search for lower states, in our DFT code, 6 runs (162 atoms): 35 to 88 s each on one H200.", "HSE06 saddle search and single point, in our DFT code, 3 runs (162 atoms): 27 to 35 s each on one H200.", "r²SCAN relaxation and single point, in our DFT code, 3 runs (162 atoms): 202 to 270 s each on 8 vCPUs (AMD EPYC).", "HSE06 relaxation and single point, in our DFT code, 3 runs (162 atoms): 24 to 28 s each on one H200.", "the whole cell's rough r²SCAN force constants, by finite differences, in our DFT code, 4 runs (162 atoms): 151 to 184 s each on one H200."]}